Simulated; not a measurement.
{"formula": "SnV3S6", "space_group": "P6_3/mcm", "property": "orbital make-up of the electronic states", "method": {"name": "r²SCAN, with Löwdin's projections of the states", "program": "our DFT code", "known_error": "In our tests on 61 crystals, our DFT code and VASP agreed within 0.05 eV on a centre and 1 point on a share nine times in ten, but another choice of orbitals often changes a share by 10 to 60% of itself, and typically moves a centre by 0.1 eV, or by 0.3 for an early metal's d and 0.7 for a metal's p."}, "notes": ["Our DFT code projects the states on free atoms' orbitals, made orthogonal by Löwdin's method, and our own script averages over energy, so counts and shares are approximate.", "A shell's centre is the mean energy of the middle 80% of its filled states, over all its element's atoms, and its marks are the means around their 10% and 90% points. Its count includes its share of the bonds, so a formally empty shell has one too.", "Energies are from the valence-band top, and states are counted down to −17 eV. A shell may have gaps between its marks, so its centre is a mean and needn't be a level. Weight in a distant band can pull a mark far out, and the centre too.", "The shares of the highest filled and the lowest empty state are means over any states that are degenerate with them. Those within 0.3 eV can differ, since a flatter band nearby can outweigh that state.", "The rest of the states lies in shells that aren't named, such as most elements' outer s, or in no orbital, as between the atoms. Most metals' empty p shells aren't projected on, so their neighbours' counts and shares take in part of that weight.", "These states are calculated without spin–orbit coupling, which would split Sn 5p.", "The remaining notes are on the crystal's structure and ground state.", "r²SCAN can choose the wrong magnetic order, or give one to a crystal that really has none."], "caution": "The crystal's structure or ground state is in some doubt; see the notes after the results.", "values": {"filled_shells": {"Sn 5s": {"electrons_per_atom": 1.9, "centre_eV": -6.04, "lower_mark_eV": -9.7, "upper_mark_eV": -1.3}, "Sn 5p": {"electrons_per_atom": 1.6, "centre_eV": null, "lower_mark_eV": null, "upper_mark_eV": -1.8}, "V 3d": {"electrons_per_atom": 3.8, "centre_eV": -2.49, "lower_mark_eV": -6.7, "upper_mark_eV": -0.5}, "S 3p": {"electrons_per_atom": 4.5, "centre_eV": -3.84, "lower_mark_eV": -6.1, "upper_mark_eV": -2.0}}, "shares_within_0.3_eV_of_the_valence_band_top_percent": {"V 3d": 74, "S 3p": 16, "Sn 5s": 3, "Sn 5p": 2, "the rest": 4}, "shares_within_0.3_eV_of_the_conduction_band_bottom_percent": {"V 3d": 79, "S 3p": 10, "Sn 5p": 3, "the rest": 7}, "shares_of_the_highest_filled_state_percent": {"S 3p": 68, "Sn 5s": 29, "the rest": 2}, "shares_of_the_lowest_empty_state_percent": {"V 3d": 85, "S 3p": 7, "Sn 5p": 2, "the rest": 6}}, "structure": {"cell": {"a": 5.64, "c": 14.331}, "sites": [["Sn", "2b", 0, 0, 0], ["V", "2a", 0, 0, 0.25], ["V", "4c", "1/3", "2/3", 0.25], ["S", "12k", 0.3325, 0, 0.1485]], "relaxed_in": "r²SCAN", "starting_structure": "a guess, made by putting other elements into another crystal's structure, and relaxing or resizing it with learned potentials"}, "ground_state": {"method": "r²SCAN", "program": "our DFT code", "energy_above_hull_meV_per_atom": 75, "magnetic_order": "antiferromagnetic"}, "notes_on_the_results": {"notes": ["Part of Sn 5p lies far down, among the s bands, which pull its lower mark down to −13.8 eV, and can pull its centre too, which comes out at −5.54 eV, so neither is given as a value.", "The remaining notes are on the crystal's structure and ground state.", "In its magnetic order, a distortion shifts atoms by up to 0.02 Å, which is averaged out in the structure that is given.", "Calculated moments can open a gap as narrow as this crystal's in one that is really a metal, as r²SCAN's do in TaSe₂, though a real gap may also be wider."]}, "run_times": {"this_property": ["Our DFT code, r²SCAN single point with density of states (40 atoms, 84 k-points, 240-point k-mesh for the density of states, spin-polarised): 11 min on 16 vCPUs (Intel Xeon)."]}}